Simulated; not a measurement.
{"formula": "FrPdTe", "space_group": "C2/m", "property": "plasma frequency and Fermi velocity", "method": {"name": "r²SCAN+rVV10", "program": "The DFT code and BoltzTraP2 26.3.1", "known_error": "In our tests on 28 metals, its plasma frequencies missed the measured ones by 13% in the median and were mostly too high, most of all in the magnets Fe and FeSn, at 1.7 and 2.6 times the measured."}, "notes": ["BoltzTraP2 interpolated the bands from 1310 irreducible k-points. The sums over the Fermi surface are at 300 K, without spin–orbit coupling. The plasma frequency is Drude's, unscreened. All electrons are taken to have one mean free path λ, which isn't calculated. Correlations that make electrons heavier are left out.", "The remaining notes are on the crystal's structure and ground state.", "Nearly all the compounds of Fr from which the hull is built are copies of like elements' compounds, so a missing competing phase is likelier than usual."], "caution": "Some of these results are doubtful; see the notes after them.", "values": {"plasma_frequency_eV": 2.71, "rms_fermi_velocity_1e5_m_per_s": 5.9, "resistivity_times_mean_free_path_1e-16_ohm_m2": 41.6, "lowest_plasma_frequency_eV": 0.22, "highest_plasma_frequency_eV": 4.37, "resistivity_times_mean_free_path_along_best_axis_1e-16_ohm_m2": 16.5, "resistivity_times_mean_free_path_along_worst_axis_1e-16_ohm_m2": null}, "structure": {"cell": {"a": 14.379, "b": 4.643, "c": 6.875, "beta": 107.3}, "sites": [["Fr", "4i", 0.1053, 0, 0.2969], ["Pd", "4i", 0.2086, 0, 0.8983], ["Te", "4i", 0.3717, 0, 0.2128]], "relaxed_in": "r²SCAN+rVV10", "starting_structure": "a guess, made by putting other elements into another crystal's structure, with its cell estimated from like compounds, by learned potentials and a fit to DFT's volumes"}, "ground_state": {"method": "r²SCAN+rVV10", "program": "dft", "energy_above_hull_meV_per_atom": 11, "magnetic_order": "none"}, "notes_on_the_results": {"notes": ["The plasma frequency is 4.37 eV along b, 1.69 at 24° from [101] and 0.22 at 16° from [10−1], with a root mean square of 2.71. On their own k-mesh, these sums have 0.29 states per eV and atom at the Fermi level.", "The resistivity times λ is 16.5 × 10⁻¹⁶ Ω m² along b, 87.9 at 24° from [101] and 5400 at 16° from [10−1], with a harmonic mean of 41.6. A product of over 999 isn't given as a value, since it is only rough, and the k-mesh's noise can make it far too low.", "The remaining notes are on the crystal's structure and ground state.", "The crystal's relaxation began in space group P-1 with 6 atoms in the primitive cell, and ended within 0.03 Å of the higher symmetry of space group C2/m."]}, "run_times": {"this_property": ["r²SCAN+rVV10 single point with band energies, 5 runs (6 atoms, 210 k-points): from 23 s (bands at 320 k-points) to 98 s (bands at 1,310 k-points) on 16 vCPUs, summing to 4.5 min.", "BoltzTraP2, band interpolation and Boltzmann transport, 3 runs (6 atoms, 3 bands): from 3 s (182 irreducible k-points) to 9 s (1,310 irreducible k-points) on 4 vCPUs (AMD EPYC), summing to 16 s.", "Together these used 73 vCPU-minutes."]}}